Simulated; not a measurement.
{"material": "Fd-3m Si(111) on R3m InSe(0001)", "family": "junctions of semiconductors and insulators", "design": {"substrate": "InSe R3m", "film": "Si", "fit": 1}, "method": "One abrupt interface between two stoichiometric slabs in vacuum, at 0 K, with the film strained to the substrate. Indices are on the axes of each space group's standard setting. Each crystal was relaxed beforehand in r²SCAN+rVV10 in VASP. The learned potential PET-MAD ranked its faces and endings, and with D3 chose the arrangement, and but for magnetic metals and some other magnets set the film's thinning and inner displacements and each slab's far face, which DFT holds as they are. r²SCAN+rVV10 in our DFT code (PAW, 480 eV, dipole correction) relaxed up to 6 Å on each side of the interface, and the same atoms of each slab alone, for up to three pairs of endings. The values are those of the pair with the highest work of separation less the cost of its two cuts, which is the potential's less what the bare slabs gain in DFT. A bare slab of diamond, Si, Ge or SiC is then run again, as a single point, from parallel spins on its atoms that lack a fourth neighbour. If that lowers it by over 0.02 J/m², the joined cell is run from the same start. A cell that spin lowers by over 0.005 J/m², and leaves with a force of over 0.3 eV/Å, is relaxed again with it, and each cell's lowest state counts. That is done for the first pair of endings, and for any other that trails it by less than the first's bare slabs gain plus 0.15 J/m², and their ranking then counts each joined cell's gain too. Band edges are those of the unstrained bulk crystals in HSE06, plus any spin–orbit shift, lined up by the atoms' potentials in each slab's middle, and followed to the interface along any field there. The spin–orbit shifts of InSe are from r²SCAN in VASP.", "check_against_measurements": {"summary": "The valence offsets were compared with published measurements on 103 pairs, whatever face was measured, and the conduction offsets on 40, many of them derived from measured gaps. They were 0.91 and 0.93 eV off (root mean square). Half of the valence offsets were within 0.38 eV, but 19 missed by over 1 eV, and the worst by 3.9 eV. Sorted afterwards, those with a face that is said to be made neutral by a partly filled plane, or with a warning of a field, did no better than predicting no change, and those with a gap of over 6 eV were about 1.2 eV off. The work and the dipole are unchecked. About a fifth of the library was added after this comparison: most of its magnets, ordered alloys and semimetals, every crystal of over 24 atoms, and those with Pr, Nd or a noble gas.", "properties": {"valence offset": {"bar": "missed, with a mean error in a change of 0.92 eV, against a bar of 0.35 and 1.76 for predicting no change", "least_change_taken_as_resolved": "0.95 eV"}, "conduction offset": {"bar": "missed, with a mean error in a change of 0.70 eV, against a bar of 0.35 and 1.42 for predicting no change", "least_change_taken_as_resolved": "0.95 eV"}}}, "known_limit": "Our DFT code often warns that a k-mesh, which is shifted off Γ, lacks the crystal's symmetry. For 107 bulk crystals with that warning, the HSE06 gaps were within 0.1 eV of VASP's. Its effect on the slabs is untested.", "warnings": ["Nothing tests how far the two crystals would react in time, or whether this interface could be grown. Other faces, endings or oxygen contents can give very different values."], "caution": "Some of these results are doubtful; see the notes after them.", "substrate": {"formula": "InSe", "space_group": "R3m", "lattice_lengths_A": [4.022, 4.022, 25.297], "face": "(0001)", "cells_in_the_ending": 1, "outer_planes_before_relaxing": "Se, In at 1.3 Å", "on_the_relaxed_bare_face": "each element's outermost atom lies at a depth of 0.0 Å for Se and 1.3 Å for In", "hse06_gap_eV": 1.12, "r2scan_rvv10_gap_without_spin_orbit_coupling_eV": 0.8, "spin_orbit_coupling_included": true, "bare_ionisation_energy_eV": 5.68, "bare_electron_affinity_eV": 4.56}, "film": {"formula": "Si", "space_group": "Fd-3m", "lattice_lengths_A": [5.431, 5.431, 5.431], "face": "(111)", "cells_in_the_ending": 1, "outer_planes_before_relaxing": "Si, Si at 0.8 Å", "note": "The lattice lengths are the unstrained crystal's, and the bare levels the strained film's.", "hse06_gap_eV": 1.12, "r2scan_rvv10_gap_without_spin_orbit_coupling_eV": 0.72, "spin_orbit_coupling_included": false, "bare_ionisation_energy_eV": 5.4, "bare_electron_affinity_eV": 4.28}, "fit": "1 cell of Si(111) on 1 of InSe(0001), with [1-10] along [1-210], in 14.0 Å² and 29 atoms; the film is strained by +4.7% and +4.7% in the plane and −1.9% along its normal", "values": {"valence_offset_eV": -0.55, "conduction_offset_eV": -0.56, "work_of_separation_J_per_m2": 0.77, "shortest_distance_across_A": 2.33, "interface_dipole_eV": -0.84, "alignment": "staggered (type II), with the lower conduction edge in Si and the higher valence edge in InSe"}, "standard_errors": {}, "definitions": {"valence_offset_eV": "The film's valence edge less the substrate's.", "conduction_offset_eV": "The film's conduction edge less the substrate's.", "work_of_separation_J_per_m2": "The energy to part the interface into two relaxed slabs, with the film still strained.", "shortest_distance_across_A": "The shortest distance between an atom of the substrate and one of the film.", "interface_dipole_eV": "How far joining raises the film's levels against the substrate's, from where a common vacuum level puts them."}, "search": ["the learned potential PET-MAD, with D3's dispersion, relaxed 32 placings, and has a work of separation of 0.86 J/m² for this one", "InSe ends, before relaxing and in one cell of its face, in Se, In at 1.3 Å", "Si ends, before relaxing and in one cell of its face, in Si, Si at 0.8 Å", "the far face of Si, away from the interface, is capped with hydrogen, which the count of atoms includes"], "other_endings": [], "bonding": "shortest distance across 2.33 Å (Si–Se, the film's atom first); contacts within 1.17 times their covalent radii and 0.7 Å of both atoms' shortest: Si–Se 7.1 per nm² at 2.33 Å", "structure": {"cell_A": [[4.022, 0.0, 0.0], [-2.011, 3.483, 0.0], [0.0, 0.0, 61.44]], "symbols": "Se In In Se Se In In Se Se In In Se Si Si Si Si Si Si Si Si Si Si Si Si Si Si Si Si H", "substrate_atoms": 12, "positions_from_the_learned_potential_A": [[0.0, 0.01, 6.67], [0.0, 2.33, 7.94], [-0.0, 2.32, 10.73], [4.02, 0.0, 12.01], [-0.0, 2.32, 15.11], [2.01, 1.16, 16.38], [2.01, 1.16, 19.17], [0.0, 2.32, 20.44], [2.01, 1.16, 23.54], [2.01, 3.45, 24.86], [0.01, 3.13, 27.19], [0.01, 0.87, 28.77], [2.04, 2.13, 53.28], [0.03, 3.29, 52.59], [0.04, 3.29, 50.23], [0.03, 0.97, 49.51], [0.03, 0.97, 47.16], [2.04, 2.13, 46.44], [2.04, 2.13, 44.08], [0.03, 3.29, 43.36], [0.03, 3.29, 41.0], [0.03, 0.97, 40.28], [0.03, 0.97, 37.93], [2.04, 2.13, 37.21], [2.03, 2.13, 34.85], [0.02, 3.29, 34.14], [0.02, 3.33, 31.78], [0.02, 1.0, 31.1], [2.05, 2.13, 54.77]], "relaxed_positions_A": [[0.0, 0.01, 6.67], [0.0, 2.33, 7.94], [0.0, 2.32, 10.73], [4.02, 0.0, 12.01], [0.0, 2.32, 15.11], [2.01, 1.16, 16.38], [2.01, 1.16, 19.17], [0.0, 2.32, 20.44], [2.01, 1.16, 23.54], [2.01, 3.47, 24.85], [0.01, 3.05, 27.17], [0.01, 0.8, 28.8], [2.04, 2.11, 53.33], [0.03, 3.28, 52.64], [0.03, 3.28, 50.28], [0.03, 0.95, 49.56], [0.03, 0.95, 47.21], [2.04, 2.11, 46.49], [2.04, 2.11, 44.13], [0.03, 3.27, 43.41], [0.03, 3.27, 41.06], [0.03, 0.95, 40.34], [0.03, 0.95, 37.98], [2.04, 2.11, 37.26], [2.04, 2.11, 34.9], [0.02, 3.27, 34.19], [0.02, 3.3, 31.83], [0.02, 0.98, 31.13], [2.05, 2.12, 54.83]], "largest_force_eV_per_A": 0.03}, "spins_of_the_dangling_bonds": ["from a start with parallel spins, and in our DFT code's spheres, the one atom with a dangling bond on Si's joining face keeps 0.27 µB when it's bare, and next to none in the joined cell", "spin on the dangling bonds of its joining face lowers Si's bare slab by 0.17 J/m², once it's relaxed again", "starting the dangling bonds with spin lowers the joined cell by next to nothing"], "notes_on_the_results": {"warnings": ["Alone, the slab of Si has states deep in its gap, as a face that isn't fully reconstructed does. Its bare levels, the dipole and the work may therefore be far from a real surface's, and so may the line-up where the crystals hardly bond.", "The joined cell has next to no gap in r²SCAN, so the offsets depend on how the states there are filled.", "The joined cell has rearranged, moving an atom of In in InSe by 2.1 Å, and another search could end elsewhere.", "The dangling bonds' spins were started only in the collinear ways that the method names, on structures that were found without them. r²SCAN often favours magnetism too much, and the real face may have none."]}, "run_times": ["structure search with the learned potential PET-MAD and D3 (29 atoms): 112 s on 16 vCPUs (AMD EPYC).", "r²SCAN+rVV10 potentials and edges of a bulk crystal in our DFT code, 2 runs (2 to 4 atoms): 5 to 8 s each on 16 vCPUs (Intel Xeon).", "HSE06 band edges of a bulk crystal in our DFT code, 2 runs (2 to 4 atoms): 6 to 13 s each on 16 vCPUs (AMD EPYC, Intel Xeon).", "r²SCAN+rVV10 relaxation of a slab in our DFT code, 3 runs (12 to 29 atoms): 20 to 53 s each on 16 vCPUs (AMD EPYC, Intel Xeon).", "r²SCAN+rVV10 single point of a slab in our DFT code, 3 runs (12 to 29 atoms): 7 to 73 s each on 16 vCPUs (AMD EPYC, Intel Xeon).", "r²SCAN+rVV10 single point of a slab, from further starts of its spins, in our DFT code, 3 runs (17 to 29 atoms): 18 to 111 s each on 16 vCPUs (Intel Xeon).", "r²SCAN+rVV10 relaxation of a slab, from further starts of its spins, in our DFT code (17 atoms): 53 s on 16 vCPUs (Intel Xeon).", "HSE06 band edges of InSe, at listed points and over the zone, in our DFT code (4 atoms): 20 s on 16 vCPUs (AMD EPYC).", "HSE06 band edges of Si, at listed points and over the zone, in our DFT code (2 atoms): 7 s on 16 vCPUs (AMD EPYC)."]}